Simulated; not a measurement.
{"material": "amorphous Si₈₂Y₁₈ oxynitride with 40% N", "family": "silicate, aluminate and oxynitride glasses", "design": {"Al": 0, "Mg": 0, "Sr": 0, "La": 0, "Y": 18, "Sc": 0, "Ta": 0, "Ti": 0, "nitrogen": 40}, "nominal_atomic_percent": {"Si": 31.64, "Y": 6.95, "O": 36.85, "N": 24.57}, "method": "One small cell of this glass, which a learned potential quenched from the melt. r²SCAN in the DFT code relaxed the atoms without spin, in a cell whose volume the potential had set, and HSE06 was run on the result. A gap lies between a cell's highest filled and lowest empty levels at Γ, so tail and defect states count. The formation energy is from the elements' crystals and O₂ and N₂ molecules, with no correction. The quench is many orders of magnitude faster than any real melt's, and the glass has no hydrogen or pores, so a deposited film may be denser or lighter. This composition may crystallise, unmix or lose nitrogen when it is really melted.", "check_against_measurements": "None of these values has been checked against measurements.", "atoms_in_the_cell": {"N": 19, "O": 29, "Si": 25, "Y": 5}, "shows_crystalline_order": false, "formation_energy_ev_per_atom": -2.197, "r2scan_gap_ev": 3.389, "hse06_gap_ev": 4.282, "relaxation": {"converged": true, "steps": 7, "energy_change_ev": -0.148, "largest_force_left_ev_per_angstrom": 0.022}, "structure_from_the_learned_potential": {"cubic_cell_side_angstrom": 9.993, "positions_angstrom": {"N": [[7.699, 3.769, 2.353], [5.244, 3.724, 3.627], [3.65, 8.617, 4.326], [0.562, 6.11, 7.81], [1.923, 3.704, 0.894], [6.998, 1.614, 4.448], [5.621, 6.846, 5.7], [8.938, 1.581, 7.004], [2.666, 5.535, 2.788], [0.193, 5.403, 2.367], [1.873, 3.117, 3.726], [0.288, 3.408, 8.564], [3.486, 3.077, 8.766], [8.024, 6.404, 4.062], [6.122, 1.696, 1.58], [1.343, 1.155, 8.443], [4.795, 4.291, 1.101], [8.383, 9.249, 5.106], [2.456, 3.34, 6.633]], "O": [[7.296, 8.957, 8.052], [6.581, 8.186, 0.53], [1.602, 8.441, 8.582], [7.755, 6.175, 1.442], [8.558, 8.578, 2.363], [3.146, 6.943, 7.009], [8.008, 6.19, 6.813], [2.173, 7.861, 2.092], [4.974, 6.495, 3.164], [7.142, 4.28, 5.461], [3.608, 1.693, 0.963], [5.45, 9.906, 5.861], [3.086, 1.161, 4.956], [1.983, 0.364, 2.811], [0.44, 7.616, 3.952], [3.484, 4.995, 5.08], [6.271, 8.777, 3.783], [3.204, 9.687, 6.998], [5.154, 7.458, 8.549], [4.258, 9.342, 1.737], [5.199, 0.049, 9.469], [0.286, 1.159, 4.557], [5.158, 2.815, 6.289], [0.699, 4.912, 5.172], [8.936, 1.396, 9.987], [4.848, 5.037, 7.576], [2.564, 6.269, 9.578], [9.196, 7.568, 9.897], [0.577, 9.41, 6.513]], "Si": [[3.012, 9.104, 2.766], [8.071, 7.705, 1.026], [9.444, 0.497, 5.832], [1.994, 6.878, 8.164], [5.137, 7.722, 4.274], [9.642, 1.76, 8.57], [3.854, 9.852, 5.545], [1.804, 1.454, 3.998], [4.104, 3.601, 7.257], [3.52, 3.258, 0.474], [4.723, 6.602, 7.175], [5.975, 3.382, 2.053], [6.137, 2.994, 4.958], [4.154, 5.057, 3.59], [8.81, 7.984, 3.924], [1.749, 9.745, 7.659], [1.332, 6.682, 2.928], [6.759, 0.004, 4.844], [8.382, 5.291, 2.673], [2.079, 4.112, 5.189], [6.093, 8.77, 9.038], [7.125, 5.954, 5.477], [1.601, 4.201, 2.421], [4.888, 0.72, 0.957], [1.88, 2.766, 8.165]], "Y": [[8.221, 1.57, 2.082], [4.292, 6.517, 0.851], [9.371, 4.387, 6.723], [9.127, 7.889, 7.702], [0.455, 5.228, 9.883]]}}, "structure_relaxed_by_dft": {"cubic_cell_side_angstrom": 9.993, "positions_angstrom": {"N": [[7.701, 3.756, 2.326], [5.235, 3.723, 3.623], [3.665, 8.653, 4.325], [0.587, 6.087, 7.814], [1.9, 3.714, 0.911], [6.967, 1.625, 4.44], [5.635, 6.849, 5.693], [8.97, 1.646, 6.973], [2.634, 5.524, 2.84], [0.179, 5.399, 2.377], [1.881, 3.126, 3.738], [0.282, 3.404, 8.568], [3.462, 3.118, 8.773], [8.026, 6.398, 4.071], [6.111, 1.703, 1.561], [1.342, 1.163, 8.427], [4.781, 4.274, 1.099], [8.373, 9.283, 5.091], [2.453, 3.349, 6.631]], "O": [[7.325, 8.964, 8.048], [6.601, 8.201, 0.518], [1.593, 8.421, 8.574], [7.681, 6.166, 1.48], [8.562, 8.546, 2.348], [3.167, 6.951, 7.006], [8.005, 6.188, 6.83], [2.158, 7.854, 2.111], [4.96, 6.507, 3.157], [7.135, 4.28, 5.46], [3.591, 1.687, 0.953], [5.458, 9.901, 5.876], [3.09, 1.17, 4.97], [1.992, 0.382, 2.814], [0.425, 7.637, 3.967], [3.51, 4.993, 5.094], [6.272, 8.791, 3.773], [3.214, 9.675, 7.01], [5.187, 7.446, 8.545], [4.256, 9.354, 1.748], [5.206, 0.048, 9.465], [0.307, 1.162, 4.567], [5.152, 2.811, 6.301], [0.716, 4.925, 5.181], [8.918, 1.355, 9.94], [4.857, 5.039, 7.578], [2.608, 6.253, 9.562], [9.178, 7.478, 9.904], [0.545, 9.428, 6.55]], "Si": [[2.996, 9.108, 2.761], [8.06, 7.667, 1.029], [9.451, 0.525, 5.837], [2.008, 6.863, 8.153], [5.137, 7.731, 4.272], [9.639, 1.765, 8.551], [3.865, 9.877, 5.557], [1.815, 1.465, 4.011], [4.089, 3.608, 7.254], [3.482, 3.248, 0.477], [4.734, 6.594, 7.163], [5.971, 3.375, 2.059], [6.119, 3.0, 4.968], [4.153, 5.057, 3.59], [8.79, 7.996, 3.927], [1.752, 9.748, 7.667], [1.317, 6.675, 2.967], [6.757, 0.026, 4.84], [8.374, 5.279, 2.673], [2.092, 4.129, 5.194], [6.119, 8.778, 9.021], [7.139, 5.949, 5.489], [1.581, 4.203, 2.443], [4.875, 0.724, 0.943], [1.872, 2.771, 8.161]], "Y": [[8.229, 1.557, 1.998], [4.349, 6.469, 0.796], [9.378, 4.362, 6.712], [9.162, 7.869, 7.724], [0.48, 5.219, 9.883]]}}, "run_times": ["a learned potential's quench at 7 K/ps in LAMMPS, 4 melts to a run, 4 runs (399 to 402 atoms): 3,814 to 5,726 s each on 4 vCPUs (AMD EPYC).", "a learned potential's quench of 6 small cells in LAMMPS (78 atoms): 306 s on 4 vCPUs (AMD EPYC).", "r²SCAN relaxation, 6 runs (78 to 80 atoms): 20 to 54 s each on 16 vCPUs (AMD EPYC, Intel Xeon).", "r²SCAN single point, 6 runs (78 to 80 atoms): 5 to 15 s each on 16 vCPUs (AMD EPYC, Intel Xeon).", "HSE06 single point, 6 runs (78 to 80 atoms): 11 to 40 s each on 16 vCPUs (AMD EPYC, Intel Xeon)."]}